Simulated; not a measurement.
{"material": "Fm-3m HgF₂(111) on P-3m1 La₂O₃(0001)", "family": "junctions of semiconductors and insulators", "design": {"substrate": "La2O3", "film": "HgF2", "fit": 1}, "method": "One abrupt interface between two stoichiometric slabs in vacuum, at 0 K, with the film strained to the substrate. Indices are on the axes of each space group's standard setting. Each crystal was relaxed beforehand in r²SCAN+rVV10 in VASP. The learned potential PET-MAD ranked its faces and endings, and with D3 chose the arrangement, and but for magnetic metals and some other magnets set the film's thinning and inner displacements and each slab's far face, which DFT holds as they are. r²SCAN+rVV10 in our DFT code (PAW, 480 eV, dipole correction) relaxed up to 6 Å on each side of the interface, and the same atoms of each slab alone, for up to three pairs of endings. The values are those of the pair with the highest work of separation less the cost of its two cuts, which is the potential's less what the bare slabs gain in DFT. Band edges are those of the unstrained bulk crystals in HSE06, plus any spin–orbit shift from r²SCAN in VASP, lined up by the atoms' potentials in each slab's middle, and followed to the interface along any field there.", "check_against_measurements": {"summary": "The valence offsets were compared with published measurements on 103 pairs, whatever face was measured, and the conduction offsets on 40, many of them derived from measured gaps. They were 0.91 and 0.93 eV off (root mean square). Half of the valence offsets were within 0.38 eV, but 19 missed by over 1 eV, and the worst by 3.9 eV. Sorted afterwards, those with a face that is said to be made neutral by a partly filled plane, or with a warning of a field, did no better than predicting no change, and those with a gap of over 6 eV were about 1.2 eV off. The work and the dipole are unchecked. About a fifth of the library was added after this comparison: most of its magnets, ordered alloys and semimetals, every crystal of over 24 atoms, and those with Pr, Nd or a noble gas.", "properties": {"valence offset": {"bar": "missed, with a mean error in a change of 0.92 eV, against a bar of 0.35 and 1.76 for predicting no change", "least_change_taken_as_resolved": "0.95 eV"}, "conduction offset": {"bar": "missed, with a mean error in a change of 0.70 eV, against a bar of 0.35 and 1.42 for predicting no change", "least_change_taken_as_resolved": "0.95 eV"}}}, "known_limit": "Our DFT code often warns that a k-mesh, which is shifted off Γ, lacks the crystal's symmetry. For 107 bulk crystals with that warning, the HSE06 gaps were within 0.1 eV of VASP's. Its effect on the slabs is untested.", "warnings": ["Nothing tests how far the two crystals would react in time, or whether this interface could be grown. Other faces, endings or oxygen contents can give very different values."], "caution": "Some of these results are doubtful; see the notes after them.", "substrate": {"formula": "La2O3", "space_group": "P-3m1", "lattice_lengths_A": [3.924, 3.924, 6.077], "face": "(0001)", "cells_in_the_ending": 1, "outer_planes_before_relaxing": "O, La at 0.7 Å, O at 2.1 Å", "on_the_relaxed_bare_face": "each element's outermost atom lies at a depth of 0.0 Å for O and 0.6 Å for La", "hse06_gap_eV": 5.27, "r2scan_rvv10_gap_without_spin_orbit_coupling_eV": 4.18, "spin_orbit_coupling_included": true, "bare_ionisation_energy_eV": 6.37, "bare_electron_affinity_eV": 1.09}, "film": {"formula": "HgF2", "space_group": "Fm-3m", "lattice_lengths_A": [5.54, 5.54, 5.54], "face": "(111)", "cells_in_the_ending": 1, "outer_planes_before_relaxing": "F, Hg at 0.8 Å, F at 1.6 Å", "on_the_relaxed_bare_face": "each element's outermost atom lies at a depth of 0.0 Å for F and 0.8 Å for Hg", "note": "The lattice lengths are the unstrained crystal's, and the bare levels the strained film's.", "hse06_gap_eV": 2.48, "r2scan_rvv10_gap_without_spin_orbit_coupling_eV": 1.44, "spin_orbit_coupling_included": true, "bare_ionisation_energy_eV": 8.74, "bare_electron_affinity_eV": 6.26}, "fit": "1 cell of HgF₂(111) on 1 of La₂O₃(0001), with [01-1] along [11-20], in 13.3 Å² and 36 atoms; the film is strained by +0.2% and +0.2% in the plane and −0.1% along its normal", "values": {"valence_offset_eV": -1.81, "conduction_offset_eV": -4.6, "work_of_separation_J_per_m2": 1.44, "shortest_distance_across_A": 2.26, "interface_dipole_eV": 0.57, "alignment": "staggered (type II), with the lower conduction edge in HgF₂ and the higher valence edge in La₂O₃"}, "standard_errors": {"valence_offset_eV": 0.2, "conduction_offset_eV": 0.2, "interface_dipole_eV": 0.2}, "definitions": {"valence_offset_eV": "The film's valence edge less the substrate's.", "conduction_offset_eV": "The film's conduction edge less the substrate's.", "work_of_separation_J_per_m2": "The energy to part the interface into two relaxed slabs, with the film still strained.", "shortest_distance_across_A": "The shortest distance between an atom of the substrate and one of the film.", "interface_dipole_eV": "How far joining raises the film's levels against the substrate's, from where a common vacuum level puts them.", "standard_errors": "Rough allowances for tied endings, a field in a slab, charge in r²SCAN's bands or a semimetal's gap on the k-mesh. They aren't statistical, and leave out the method's own error."}, "search": ["the learned potential PET-MAD, with D3's dispersion, relaxed 32 placings, and has a work of separation of 1.73 J/m² for this one", "La₂O₃ ends, before relaxing and in one cell of its face, in O, La at 0.7 Å, O at 2.1 Å", "HgF₂ ends, before relaxing and in one cell of its face, in F, Hg at 0.8 Å, F at 1.6 Å"], "other_endings": [], "bonding": "shortest distance across 2.26 Å (Hg–O, the film's atom first); contacts within 1.17 times their covalent radii and 0.7 Å of both atoms' shortest: Hg–O 7.5 per nm² at 2.26 Å, F–La 22.5 per nm² at 2.89 Å", "structure": {"cell_A": [[3.924, 0.0, 0.0], [-1.962, 3.398, 0.0], [0.0, 0.0, 51.84]], "symbols": "O La O La O O La O La O O La O La O F Hg F F Hg F F Hg F F Hg F F Hg F F Hg F F Hg F", "substrate_atoms": 15, "positions_from_the_learned_potential_A": [[-0.0, 2.26, 6.66], [1.96, 1.13, 7.29], [0.0, 0.01, 8.83], [-0.0, 2.26, 10.32], [1.96, 1.13, 10.99], [-0.0, 2.27, 12.76], [1.96, 1.13, 13.42], [0.0, 0.0, 14.91], [-0.0, 2.27, 16.4], [1.96, 1.13, 17.06], [-0.0, 2.27, 18.78], [1.96, 1.13, 19.52], [-0.0, 0.01, 20.91], [-0.01, 2.26, 22.57], [1.96, 1.13, 22.98], [0.01, 2.26, 45.18], [1.97, 1.13, 44.43], [-1.95, 3.39, 43.62], [1.96, 1.13, 41.99], [1.96, 3.39, 41.22], [0.0, 2.26, 40.42], [1.96, 3.39, 38.82], [0.0, 2.26, 38.02], [1.96, 1.13, 37.22], [0.0, 2.26, 35.63], [1.96, 1.13, 34.83], [1.96, 3.39, 34.03], [1.96, 1.13, 32.43], [1.96, 3.39, 31.63], [0.0, 2.26, 30.83], [1.96, 3.39, 29.17], [-0.0, 2.26, 28.47], [1.96, 1.13, 27.59], [-0.01, 2.26, 25.97], [1.96, 1.13, 25.29], [3.92, 0.0, 24.26]], "relaxed_positions_A": [[-0.0, 2.26, 6.66], [1.96, 1.13, 7.29], [0.0, 0.01, 8.83], [-0.0, 2.26, 10.32], [1.96, 1.13, 10.99], [0.0, 2.27, 12.76], [1.96, 1.13, 13.42], [0.0, 0.0, 14.91], [0.0, 2.27, 16.4], [1.96, 1.13, 17.06], [-0.0, 2.27, 18.84], [1.96, 1.13, 19.5], [-0.0, -0.0, 20.97], [-0.0, 2.26, 22.52], [1.96, 1.13, 23.0], [0.0, 2.26, 45.11], [1.97, 1.13, 44.36], [-1.95, 3.39, 43.56], [1.95, 1.13, 41.93], [1.96, 3.4, 41.15], [-0.0, 2.26, 40.36], [1.96, 3.4, 38.76], [-0.0, 2.26, 37.96], [1.96, 1.13, 37.16], [-0.0, 2.26, 35.56], [1.96, 1.13, 34.76], [1.96, 3.4, 33.97], [1.96, 1.13, 32.37], [1.96, 3.4, 31.57], [-0.0, 2.26, 30.77], [1.96, 3.4, 29.18], [-0.0, 2.26, 28.41], [1.96, 1.13, 27.59], [-0.0, 2.26, 26.05], [1.96, 1.13, 25.27], [3.92, -0.0, 24.32]], "largest_force_eV_per_A": 0.034}, "notes_on_the_results": {"warnings": ["The slab of HgF₂ carries a field, by which its levels are put 0.20 eV lower at the interface than in its middle. The values are less sure for that.", "In r²SCAN's narrower gaps the two crystals' bands overlap, so charge that passes between them may make the offsets too small."]}, "run_times": ["structure search with the learned potential PET-MAD and D3 (36 atoms): 142 s on 16 vCPUs (AMD EPYC).", "r²SCAN+rVV10 potentials and edges of a bulk crystal in our DFT code, 2 runs (3 to 5 atoms): 5 to 6 s each on 16 vCPUs (AMD EPYC).", "HSE06 band edges of a bulk crystal in our DFT code, 2 runs (3 to 5 atoms): 7 s each on 16 vCPUs (AMD EPYC).", "r²SCAN+rVV10 relaxation of a slab in our DFT code, 3 runs (15 to 36 atoms): 24 to 102 s each on 16 vCPUs (AMD EPYC).", "r²SCAN+rVV10 single point of a slab in our DFT code, 3 runs (15 to 36 atoms): 8 to 67 s each on 16 vCPUs (AMD EPYC, Intel Xeon)."]}